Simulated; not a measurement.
{"property": "how strain changes a point defect's energies", "host": "wurtzite ZnO", "formula": "ZnO", "defect": "Sn on a site of Zn paired with an interstitial H", "symbol": "Sn_Zn–H_i", "method": "Plane-wave PAW DFT, in a supercell of 140 sites with one k-point away from Γ, Gaussian smearing of 0.01 eV and no symmetry, at 0 K and without vibrations, dispersion or spin–orbit coupling. Each charge starts from its own lowest site, structure and spin, which a search of many sites, rebonded shapes and random moves had found in r²SCAN and HSE06, without strain and with an older build. HSE06 relaxed the atoms to 0.005 eV/Å without strain, and to 0.01 at each strain of the series. DD-r²SCAN and r²SCAN each moved the atoms again, without strain. Each method has its own lattice and elastic constants, and its cutoff's middle is 510 eV in HSE06, 570 eV in DD-r²SCAN and 570 eV in r²SCAN. DD-r²SCAN is a dielectric-dependent global hybrid on r²SCAN, whose 23.1% of exact exchange is the inverse of r²SCAN's optical permittivity. Each relaxed cell was searched for lower electronic states. A strained one starts from the unstrained structure and magnetic order, so another form may come lower under strain. Dipoles come from the stress less the perfect supercell's, averaged over the defect's own symmetry. Charged formation energies have Kumagai and Oba's correction, with r²SCAN's static permittivity and its slope in the strain. Their dipoles take the band edge's own slope, in place of the program's estimated offset.", "known_error": "Against measurements, and as a share of their mean size, HSE06 missed the volumes of 12 dopants in Si, Ge, GaAs and diamond by 20% on average, the pressure shifts of 16 levels in Si, Ge, GaAs and InP by 19%, and the traceless dipoles of 6 defects in Si and diamond by 26%, with every clear sign right. Most of those levels' shifts are largely the band's own. No other host was checked, and so no oxide or nitride.", "definitions": "Strain and stress are positive in tension. The conventional cell's a lies along x and its b in the plane of x and y, and tensors are listed as xx, yy, zz, yz, xz and xy. The elastic dipole is minus the formation energy's slope in the strain, with the atoms' chemical potentials fixed. The relaxation volume is that energy's slope in the pressure, where 1 Å³ is 6.24 meV/GPa. It's the crystal's change of volume at a fixed number of sites. An atom's listed neighbours are only its nearest, and may leave out bonds that are over about a tenth longer. A charged defect's values depend on where its electrons go, and have the Fermi level tied to the valence band's top unless they name the conduction band. Where a strain splits either edge, dipoles and slopes take its mean, while the series takes the highest valence state and the lowest conduction one. Under biaxial strain the crystal is a film on the named plane with a free face, and under uniaxial stress a bar along the named direction with free sides, both by linear elasticity. Slopes are for the printed orientation under each equivalent plane or direction. The series takes at each sign the one that lowers the energy most, as if the defect could turn. The values hold only for the printed form and its copies under the host's symmetry. Any form on an unlike site or along an unlike bond (basal instead of along c, or the reverse) wasn't strained, though it can lie close in energy and have slopes of the other sign.", "notes": ["By the search it can also take the charge +3, at which it wasn't strained."], "host_crystal": {"space_group": "P6_3mc", "a_b_c_Å": {"HSE06": [3.249, 3.249, 5.221], "DD-r²SCAN": [3.226, 3.226, 5.176], "r²SCAN": [3.236, 3.236, 5.211]}, "volume_per_atom_Å3": {"HSE06": 11.94, "DD-r²SCAN": 11.66, "r²SCAN": 11.81}, "bulk_modulus_GPa": {"HSE06": 145, "DD-r²SCAN": 158, "r²SCAN": 150}, "elastic_constants_in_HSE06_GPa": {"C11": 213, "C12": 121, "C13": 105, "C33": 219, "C44": 43, "C66": 46}, "band_gap_eV": {"HSE06": 2.52, "DD-r²SCAN": 3.41, "r²SCAN": 1.26}, "gap_under_pressure_meV_per_GPa": {"HSE06": 16.1, "DD-r²SCAN": 15.4, "r²SCAN": 10.3}, "dipole_to_add_per_unit_charge_for_the_conduction_band_in_HSE06_eV": [1.6, 1.6, 3.6, 0.0, 0.0, 0.0]}, "states": [{"charge": 1, "net_spin_μB": 0, "structure_in_HSE06": {"point_group_within_0.1_Å": "m", "in_words": "One H lies between the sites, with 1 O at 0.97 Å. One Sn has 3 O at 2.08 to 2.10 Å, and lies 0.17 Å from a site of Zn, which in the perfect crystal has 4 neighbours at a mean 1.98 Å. One O lies between the sites, with 1 H at 0.97 Å and 3 Zn at 2.03 to 2.04 Å. A site of O, which in the perfect crystal has 4 neighbours at a mean 1.98 Å, is empty, with 1 Sn at 1.81 Å and 3 Zn at 2.16 to 2.22 Å from its middle.", "nearest_atoms_Å": ["Sn 0.00 1.96 0.69", "O 0.00 -0.64 -0.25", "H 0.00 -1.57 -0.52", "Zn 1.76 -0.83 0.75", "Zn -1.76 -0.83 0.75", "Zn 0.00 0.19 -2.12", "O 1.62 3.14 0.11", "O -1.62 3.14 0.12", "O 0.00 2.21 2.77"]}, "Bader_charges_and_volumes_in_HSE06": "H +0.55 e and 1.7 Å³; Sn +1.46 e and 19.2 Å³; O -1.26 e and 11.7 Å³; the perfect host's O -1.31 e and 13.4 Å³; the perfect host's Zn +1.31 e and 10.4 Å³", "elastic_dipole_eV": {"HSE06": [12.2, 16.4, 11.3, 1.9, 0.0, 0.0], "DD-r²SCAN": [12.8, 17.4, 12.0, 2.0, 0.0, 0.0], "r²SCAN": [13.0, 17.0, 12.2, 1.7, 0.0, 0.0]}, "relaxation_volume_Å3": {"HSE06": 14.6, "DD-r²SCAN": 14.2, "r²SCAN": 15.0}, "relaxation_volume_with_the_Fermi_level_at_the_conduction_band_Å3": {"HSE06": 17.2, "DD-r²SCAN": 16.7, "r²SCAN": 16.6}, "slopes_of_the_formation_energy": {"meV_per_%_of_biaxial_strain": {"(0 0 1)": {"HSE06": -178, "DD-r²SCAN": -179, "r²SCAN": -176}}, "meV_per_%_of_strain_under_uniaxial_stress": {"[1 0 0]": {"HSE06": -19, "DD-r²SCAN": -16, "r²SCAN": -17}, "[1 1 0], [0 1 0]": {"HSE06": -65, "DD-r²SCAN": -66, "r²SCAN": -61}}}}], "agreement_of_the_methods": "Each of the defect's volumes and slopes has 3 methods. Of the 5 that aren't close to zero, they agree on every sign, and their range is a median 5% of the largest size.", "series_in_HSE06": {"hydrostatic_pressure": {"volume_change_%": [-1.5, 0.0, 1.5], "pressure_GPa": [2.25, 0.0, -2.1], "band_gap_eV": [2.559, 2.524, 2.489], "charge_+1": {"change_in_formation_energy_meV": [199, 0, -196], "the_same_at_the_conduction_band_meV": [234, 0, -231], "mean_distance_from_H_to_its_1_nearest_O_Å": [0.968, 0.968, 0.968], "mean_distance_from_Sn_to_its_3_nearest_O_Å": [2.082, 2.089, 2.096]}}, "biaxial_strain_on_(0 0 1)": {"strain_%": [-2.0, -1.0, 0.0, 1.0, 2.0], "stress_GPa": [-4.88, -2.39, 0.0, 2.27, 4.43], "volume_change_per_unit_strain": 1.04, "band_gap_eV": [2.508, 2.519, 2.524, 2.523, 2.516], "rise_of_the_valence_top_beyond_its_mean_slope_meV": [2, 1, 0, 1, 3], "charge_+1": {"change_in_formation_energy_meV": [346, 176, 0, -179, -360], "the_same_at_the_conduction_band_meV": [329, 171, 0, -180, -368], "mean_distance_from_H_to_its_1_nearest_O_Å": [0.968, 0.968, 0.968, 0.968, 0.968], "mean_distance_from_Sn_to_its_3_nearest_O_Å": [2.08, 2.084, 2.089, 2.094, 2.099]}}, "uniaxial_stress_along_[1 0 0]_unless_another_is_named": {"strain_%": [-1.0, 0.0, 1.0], "stress_GPa": [-1.33, 0.0, 1.3], "volume_change_per_unit_strain": 0.29, "band_gap_eV": [2.506, 2.524, 2.507], "rise_of_the_valence_top_beyond_its_mean_slope_meV": [17, 0, 16], "charge_+1": {"direction": ["[1 0 0]", null, "[1 1 0]"], "change_in_formation_energy_meV": [36, 0, -50], "the_same_at_the_conduction_band_meV": [17, 0, -67], "mean_distance_from_H_to_its_1_nearest_O_Å": [0.968, 0.968, 0.968], "mean_distance_from_Sn_to_its_3_nearest_O_Å": [2.087, 2.089, 2.09]}}}, "run_times": ["HSE06 relaxation and search for lower states of the perfect supercell, in the DFT code (140 atoms): 24 s on one H200.", "HSE06 relaxation and search for lower states, in the DFT code (141 atoms): 28 s on one H100.", "HSE06 relaxations and searches for lower states under strain of the perfect supercell, in the DFT code (140 atoms): 40 s on one H100.", "HSE06 relaxations and searches for lower states under strain of the perfect supercell, in the DFT code, 3 runs (140 atoms): 40 to 72 s each on one H200.", "HSE06 relaxations and searches for lower states under strain, in the DFT code (141 atoms): 170 s on one H100.", "DD-r²SCAN relaxation and search for lower states of the perfect supercell, in the DFT code (140 atoms): 31 s on one H200.", "DD-r²SCAN relaxation and search for lower states, in the DFT code (141 atoms): 41 s on one H100.", "r²SCAN relaxation and search for lower states of the perfect supercell, in the DFT code (140 atoms): 112 s on 8 vCPUs (AMD EPYC).", "r²SCAN relaxation and search for lower states, in the DFT code (141 atoms): 175 s on 8 vCPUs (AMD EPYC 9755)."]}